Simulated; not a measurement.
{"series": "On the (100) face of a rock-salt oxide, Al(CH₃)₃ converts the oxide: a metal atom leaves with CH₃ ligands, and the rest of the reagent stays", "what_changes": "the compound", "about": "These values are gathered from the members' own records, and the series may have further members that aren't given here. A pair of members is compared in the methods that have both. The methods disagree on it if two put it in opposite orders, each by more than any stated margin, and it's otherwise too close to tell if one is within that margin. Signs are counted likewise. A percentage is null where the mean size is within the margin. Agreement between methods doesn't show that they're right.", "quantities": [{"quantity": "the energy of the conversion, in eV", "methods_and_checks": ["A model of a step in thermal atomic layer etching. Materials and reagents are varied systematically, so this pair needn't be a known or workable etch. Each value is the energy of its equation's right side less the left, so a large positive one is a very unfavourable step. What isn't in square brackets is a gas. Each gas is the one written molecule, though some would condense or form dimers, as those of Al and Ga do strongly. A conversion counts from the free reagent and the bare surface, so it includes the binding of all that stays. The merely adsorbed reagent may lie far lower, so a negative value doesn't show that the oxide is etched. Plane-wave PAW DFT, with no zero-point terms. Learned potentials proposed the structures, r²SCAN+rVV10 converged them, and any other method is a single point on those. RPBE has no dispersion term, so can put a state that dispersion binds, as it does a large adsorbed molecule, far too high. This sort of step hasn't been checked against measurements on surfaces. With two or more ligands on the atom, one search alone can miss a far lower form. "], "members": [{"member": "CaO", "note": "[surface] + Al(CH₃)₃ → [converted surface, 1 CH₃] + Ca(CH₃)₂.", "r²SCAN+rVV10": 2.73, "HSE06-D3(BJ)": 2.69, "rev-vdW-DF2": 2.71, "RPBE": 2.69, "ωB97M-V": 2.7}, {"member": "CoO", "note": "[surface] + Al(CH₃)₃ → [converted surface, 1 CH₃] + Co(CH₃)₂. HSE06-D3(BJ) and rev-vdW-DF2 are less sure here.", "r²SCAN+rVV10": -0.09, "HSE06-D3(BJ)": -0.11, "rev-vdW-DF2": -0.24, "RPBE": -0.12}, {"member": "MgO", "note": "[surface] + Al(CH₃)₃ → [converted surface, 1 CH₃] + Mg(CH₃)₂.", "r²SCAN+rVV10": 1.16, "HSE06-D3(BJ)": 1.12, "rev-vdW-DF2": 1.04, "RPBE": 1.19, "ωB97M-V": 1.02}, {"member": "NiO", "note": "[surface] + Al(CH₃)₃ → [converted surface, 1 CH₃] + Ni(CH₃)₂. In r²SCAN+rVV10 another spin of Ni(CH₃)₂ lies within 0.3 eV, which the other methods didn't calculate and may prefer. The Ni ion's spin changes, on which methods differ much. HSE06-D3(BJ) is less sure here.", "r²SCAN+rVV10": -0.37, "HSE06-D3(BJ)": -0.24, "rev-vdW-DF2": -1.26, "RPBE": -0.96, "ωB97M-V": -0.21}], "agreement": {"margin": 0.03, "all methods but RPBE": {"on_each_member's_sign": {"agree": 4, "disagree": 0}, "on_each_pair's_order": {"agree": 6, "disagree": 0}}, "all methods": {"on_each_member's_sign": {"agree": 4, "disagree": 0}, "on_each_pair's_order": {"agree": 6, "disagree": 0}}, "HSE06-D3(BJ) against r²SCAN+rVV10": {"on_each_member's_sign": {"agree": 4, "disagree": 0}, "on_each_pair's_order": {"agree": 6, "disagree": 0}, "mean_difference": 0.0075, "mean_absolute_difference_as_percent_of_the_mean_size": 5.3, "mean_absolute_difference_in_changes_between_members_as_percent_of_their_mean_size": 5.0}, "rev-vdW-DF2 against r²SCAN+rVV10": {"on_each_member's_sign": {"agree": 4, "disagree": 0}, "on_each_pair's_order": {"agree": 6, "disagree": 0}, "mean_difference": -0.295, "mean_absolute_difference_as_percent_of_the_mean_size": 27.1, "mean_absolute_difference_in_changes_between_members_as_percent_of_their_mean_size": 25.0}, "ωB97M-V against r²SCAN+rVV10": {"on_each_member's_sign": {"agree": 3, "disagree": 0}, "on_each_pair's_order": {"agree": 3, "disagree": 0}, "mean_difference": -0.00333, "mean_absolute_difference_as_percent_of_the_mean_size": 7.7, "mean_absolute_difference_in_changes_between_members_as_percent_of_their_mean_size": 9.7}, "RPBE against r²SCAN+rVV10": {"on_each_member's_sign": {"agree": 4, "disagree": 0}, "on_each_pair's_order": {"agree": 6, "disagree": 0}, "mean_difference": -0.158, "mean_absolute_difference_as_percent_of_the_mean_size": 15.9, "mean_absolute_difference_in_changes_between_members_as_percent_of_their_mean_size": 17.7}}}]}